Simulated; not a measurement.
{"formula": "Ag2Cr3SbS8", "space_group": "R-3m", "property": "phonon spectrum", "method": {"name": "harmonic phonons by finite displacements in r²SCAN", "program": "The DFT code for the forces and phonopy 4.13 for the interpolation, with our own scripts for the force constants and sums", "known_error": "In our tests on crystals that r²SCAN makes magnetic metals, the highest optical frequency at Γ, without any longitudinal shift, was typically 4% from the measured one and at worst 19% (12 crystals), but it gave a stable ferromagnet (hcp Co) a large imaginary mode in two programs."}, "notes": ["The force constants are from frozen waves at 4 distinct wavevectors, on a superlattice that is at least 14 Å across.", "The electrons are smeared by 0.15 eV, which weakens any anomaly that comes from the Fermi surface.", "The sums over the modes are given whether or not the crystal survives to each temperature, and leave out anharmonicity, thermal expansion, the electrons' part and the spins' part.", "The k-points can move a metal's low modes far: in our tests a denser mesh raised one by half in one metal, and made a large imaginary one real in another.", "An instability that the Fermi surface causes between the calculated wavevectors could be missed, as could a weak one to a uniform strain.", "The Debye temperature is that of a Debye spectrum with the same mean frequency, and can lie far from the usual one, which rests on the sound waves.", "The dispersion's lines are in the reciprocal axes of the conventional cell, and run from Γ up to the wave that doubles the primitive cell. A point with * is interpolated, which is least sure for the lowest branches, and can make a real mode imaginary.", "Wavevectors q are in the reciprocal axes of the conventional cell.", "The values leave out spin–orbit coupling.", "The remaining notes are on the crystal's structure and ground state.", "r²SCAN can choose the wrong magnetic order, or give one to a crystal that really has none."], "caution": "Some of these results are doubtful; see the notes after them.", "structure": {"cell": {"a": 7.252, "c": 18.098}, "sites": [["Ag", "6c", 0, 0, 0.3672], ["Cr", "9d", 0.5, 0, 0.5], ["Sb", "3a", 0, 0, 0], ["S", "6c", 0, 0, 0.2333], ["S", "18h", 0.1538, 0.8462, 0.0916]], "relaxed_in": "r²SCAN", "starting_structure": "a guess, made by putting other elements into another crystal's structure, and relaxing or resizing it with learned potentials"}, "values": {"has_imaginary_modes": false, "highest_frequency_cm-1": 380, "optical_frequencies_at_gamma_cm-1": [75, 75, 82, 82, 90, 91, 100, 100, 121, 180, 180, 201, 219, 219, 226, 232, 232, 252, 252, 255, 255, 256, 269, 269, 274, 286, 286, 289, 297, 301, 301, 321, 321, 332, 355, 355, 361, 375, 378], "frequencies_at_zone_boundary_cm-1": {"q = (1/2, 0, 1/2)": [47, 51, 65, 72, 73, 83, 86, 97, 101, 119, 146, 156, 161, 166, 187, 190, 193, 240, 244, 246, 249, 251, 254, 260, 266, 268, 269, 273, 281, 282, 292, 297, 309, 314, 328, 329, 336, 337, 349, 361, 370, 378], "q = (0, 0, 3/2)": [50, 50, 63, 63, 93, 95, 96, 96, 111, 113, 113, 144, 171, 183, 183, 215, 215, 229, 229, 240, 257, 257, 257, 267, 267, 274, 274, 279, 280, 283, 287, 287, 296, 296, 316, 316, 339, 342, 342, 356, 372, 380], "q = (0, 1/2, 1)": [56, 63, 65, 66, 80, 87, 102, 106, 115, 125, 150, 158, 164, 164, 169, 181, 202, 236, 236, 242, 254, 257, 263, 264, 265, 268, 270, 273, 279, 281, 288, 297, 308, 311, 323, 327, 341, 343, 345, 353, 367, 369]}, "dispersion_cm-1": {"(ζ, 0, 0)": {"ζ = 0": [0, 0, 0, 75, 75, 82, 82, 90, 91, 100, 100, 121, 180, 180, 201, 219, 219, 226, 232, 232, 252, 252, 255, 255, 256, 269, 269, 274, 286, 286, 289, 297, 301, 301, 321, 321, 332, 355, 355, 361, 375, 378], "ζ = 3/4*": [48, 57, 63, 69, 84, 89, 93, 106, 107, 117, 125, 126, 172, 179, 190, 200, 208, 232, 236, 244, 245, 255, 256, 265, 266, 268, 272, 277, 283, 284, 287, 296, 299, 307, 321, 325, 335, 338, 353, 356, 370, 377], "ζ = 3/2": [56, 63, 65, 66, 80, 87, 102, 106, 115, 125, 150, 158, 164, 164, 169, 181, 202, 236, 236, 242, 254, 257, 263, 264, 265, 268, 270, 273, 279, 281, 288, 297, 308, 311, 323, 327, 341, 343, 345, 353, 367, 369]}, "(ζ, ζ, 0)": {"ζ = 0": [0, 0, 0, 75, 75, 82, 82, 90, 91, 100, 100, 121, 180, 180, 201, 219, 219, 226, 232, 232, 252, 252, 255, 255, 256, 269, 269, 274, 286, 286, 289, 297, 301, 301, 321, 321, 332, 355, 355, 361, 375, 378], "ζ = 1/3*": [58, 63, 65, 66, 76, 83, 98, 109, 113, 130, 137, 137, 168, 169, 183, 186, 208, 213, 244, 245, 253, 255, 258, 259, 267, 269, 271, 273, 280, 281, 294, 298, 312, 313, 327, 329, 333, 341, 346, 361, 368, 370], "ζ = 1/2": [56, 63, 65, 66, 80, 87, 102, 106, 115, 125, 150, 158, 164, 164, 169, 181, 202, 236, 236, 242, 254, 257, 263, 264, 265, 268, 270, 273, 279, 281, 288, 297, 308, 311, 323, 327, 341, 343, 345, 353, 367, 369]}, "(0, 0, ζ)": {"ζ = 0": [0, 0, 0, 75, 75, 82, 82, 90, 91, 100, 100, 121, 180, 180, 201, 219, 219, 226, 232, 232, 252, 252, 255, 255, 256, 269, 269, 274, 286, 286, 289, 297, 301, 301, 321, 321, 332, 355, 355, 361, 375, 378], "ζ = 3/4*": [33, 33, 70, 70, 74, 89, 89, 94, 104, 107, 107, 116, 182, 182, 193, 216, 216, 231, 231, 233, 255, 255, 257, 257, 258, 274, 274, 277, 284, 286, 286, 289, 298, 298, 319, 319, 334, 349, 349, 361, 372, 380], "ζ = 3/2": [50, 50, 63, 63, 93, 95, 96, 96, 111, 113, 113, 144, 171, 183, 183, 215, 215, 229, 229, 240, 257, 257, 257, 267, 267, 274, 274, 279, 280, 283, 287, 287, 296, 296, 316, 316, 339, 342, 342, 356, 372, 380]}}, "density_of_states": {"bin_width_cm-1": 20, "percent_of_modes": [0, 1, 3, 7, 6, 7, 3, 2, 5, 5, 3, 4, 11, 11, 10, 5, 8, 6, 5]}, "mean_frequency_cm-1": 223, "mean_frequency_by_element_cm-1": {"Ag": 89, "Cr": 229, "Sb": 144, "S": 264}, "debye_temperature_of_the_mean_frequency_K": 428, "widest_gap_cm-1": 0, "zero_point_energy_meV_per_atom": 41.5, "vibrational_free_energy_meV_per_atom": {"50 K": 41, "100 K": 38, "200 K": 24, "298 K": -1, "600 K": -116, "1000 K": -328}, "vibrational_entropy_J_per_K_mol_atoms": {"50 K": 2.6, "100 K": 8.3, "200 K": 19.4, "298 K": 27.9, "600 K": 44.3, "1000 K": 56.8}, "isochoric_heat_capacity_J_per_K_mol_atoms": {"50 K": 4.9, "100 K": 12.0, "200 K": 19.8, "298 K": 22.3, "600 K": 24.3, "1000 K": 24.7}, "isochoric_specific_heat_at_298_K_J_per_g_K": 0.417, "mean_on_site_force_constant_N_per_m": {"Ag": 67, "Cr": 181, "Sb": 190, "S": 143}, "rms_displacement_along_one_axis_at_298_K_Å": {"Ag": 0.116, "Cr": 0.08, "Sb": 0.083, "S": 0.086}, "rms_displacement_along_one_axis_at_0_K_Å": {"Ag": 0.046, "Cr": 0.042, "Sb": 0.036, "S": 0.049}, "rms_displacement_by_axis_at_298_K_Å": {"Ag": {"c": 0.101, "perpendicular to c": 0.122}, "Cr": {"c": 0.079, "perpendicular to c": 0.08}, "Sb": {"c": 0.074, "perpendicular to c": 0.087}, "S": {"c": 0.086, "perpendicular to c": 0.086}}}, "ground_state": {"method": "r²SCAN", "program": "dft", "energy_above_hull_meV_per_atom": 0, "magnetic_order": "antiferromagnetic"}, "notes_on_the_results": {"notes": ["The zone's boundary is listed only where a wave doubles the cell. The softest mode there has 46% of its kinetic energy on Ag, 22% on Sb, 22% on S and 10% on Cr, and moves the atoms mostly perpendicular to c.", "The spectrum has no gap wider than 6 cm⁻¹.", "It's calculated as a metal, without LO–TO splitting, so if the real crystal has a gap, the top of each band of modes may be too low.", "The forces are those of its calculated antiferromagnetic order at 0 K.", "The remaining notes are on the crystal's structure and ground state.", "The ground state's band edges weren't searched for again with spin–orbit coupling, so its gap with that may be too wide.", "Calculated moments can open a gap as narrow as this crystal's in one that is really a metal, as r²SCAN's do in TaSe₂, though a real gap may also be wider."]}, "run_times": {"this_property": ["r²SCAN single point, 48 runs (spin-polarised): from 12 s (28 atoms, 100 k-points) to 2.3 min (56 atoms, 50 k-points) on 16 vCPUs (AMD EPYC), summing to 76 min.", "phonopy, phonon spectrum and thermal properties from given force constants (14 atoms): 3 s on 4 vCPUs (AMD EPYC).", "phonopy, phonon density of states from given force constants (14 atoms): 2 s on 4 vCPUs (AMD EPYC).", "phonopy, phonon dispersion from given force constants (14 atoms): 2 s on 4 vCPUs (AMD EPYC).", "Together these used 20 vCPU-hours."]}}